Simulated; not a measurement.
{"property": "cleavage with guests", "host": "Mo", "host_structure": "bcc", "plane": "(1 0 0)", "guest": "In on Mo sites", "coverage": "2.52 per nm², which is 1 in 4 of the plane's own cells", "series": ["The cleavage of bcc Mo on (1 0 0), with guests on Mo sites, 1 in 4 cells", "The cleavage of bcc Mo on (1 0 0), with In on Mo sites"], "definition": "The guests lie in an ordered sheet at the cut. The work of separation is the energy to part the crystal at a cut, per unit area, and so is the sum of the two new faces' energies. The rigid one moves the two sides apart with no atom relaxed, and the traction is its slope with the opening. The relaxed work's change for each guest is the guest's energy on the new face less that in the crystal, which is the segregation energy in Rice and Wang's theory of embrittlement. A negative one weakens the crystal. The number of guests is fixed, as in a fast fracture, and every cell is neutral. The relaxed work takes them from their lowest form in the crystal to their lowest on a face, and the rigid one parts the crystal as it has relaxed around them. The rigid values are those of one cut. The cut one layer further along, or one that leaves the guests on the other half, can be weaker. Other defects of the same atoms in the crystal, such as an interstitial guest beside a vacancy, weren't searched, and may be lower. The z axis is the plane's normal, so a slab's upper face is (1 0 0).", "method": "r²SCAN in VASP 6.6.1 (a patched build), on 40 sites that are 15.8 Å thick, in a cell of 6.30 × 6.30 Å, with about 12.5 Å of vacuum once they're apart. The learned potential PET-MAD ranked the plane's cuts, of which r²SCAN's lowest was taken, and searched the clean faces for a reconstruction in this cell. It then relaxed the guest from the faces' outermost Mo sites, and from each sort of Mo site in the crystal, in 22 relaxations. r²SCAN relaxed the lowest forms, and every value and structure here is DFT's. In the crystal the plane's lattice and the cell's lean were held, and its height relaxed on the coarser mesh, so the traction at no opening isn't quite zero. The guest was given no moment of its own in its relaxations. In the guest's relaxations, the host's own atoms were given moments only on a face whose clean form has some. Proposed forms in which a layer peels off, or a whole dense plane of a clean face slides onto other sites, were left out, since in a metastable crystal they begin another phase. The slab's middle, with 8 of its atoms, was held as in the crystal. The rest was relaxed on 18 k-points, and the energy is on 49 k-points, with Methfessel–Paxton smearing of 0.16 eV and, where its faces differ, a dipole correction. A relaxation had that only if the slab has a gap and its two vacuum levels differ by over 1 eV. The closed cell has the same points in the plane, and its cut was opened by lengthening its third vector, with fewer points along that as it opens, which can move the curve's tail by up to 3% of the work. All values are from plane waves to 600 eV and the PAW datasets Mo_sv_GW and In_d_GW. Stresses were corrected for the basis's Pulay stress. Moments, parallel on each face, were tried on any d elements among the atoms that lose bonds. A magnetic state is given if it's over 4 meV lower, so where moments are just setting in, a traction can be too high by a few per cent of the peak. PBEsol, RPBE and r²SCAN+rVV10 repeated the key energies, and the traction at r²SCAN's peak, as single points on its structures, strained to their own lattices, but for r²SCAN+rVV10, which is on r²SCAN's. The other functionals had the starting moments of r²SCAN's magnetic states, and tried no others. Bader's charges are from critic2. Neighbours are listed out to 3.33 Å, or to 1.22 times the nearest one's distance if that is more, and gaps are those on the k-mesh. There is no spin–orbit coupling, zero-point motion or temperature.", "known_errors": "On the cases calculated so far, the main method missed its check against published measurements, most of them taken from abstracts or at second hand: against solutes' measured enthalpies of segregation to elements' surfaces, the sign was right in 63 of 69. The size was off by 85% (0.33 eV) at the median of 30, and typically 1.7 times the measured one, and the order was right in 87% of the pairs whose measurements differ by over 30%. In a few tests, a finer k-mesh, a thicker slab or single points in a second code, our DFT code, moved a guest's change in the relaxed work by about 0.01 eV, or under 1% of its cell's work. A harder search of 9 random cases moved none by over 0.01 eV. Those forms are included, but a face, or a guest on a site, may have a lower one too. The changes in the rigid work and the traction depend far more on the guest's form, and on how it lies to the cut: with N in AlN, two equally low forms give the first as 0.0 and −1.0 eV. ", "doubts": ["Some of these results are doubtful; see the notes after them."], "change_in_the_relaxed_work_eV_per_guest": {"r2SCAN": -2.95, "PBEsol": -3.01, "RPBE": -2.94, "r2SCAN+rVV10": -2.98}, "agreement_on_that_change": "The methods agree on the sign. They span 0.07 eV, or 2% of their mean size.", "change_in_the_relaxed_work_percent": {"r2SCAN": -17.5, "PBEsol": -17.4, "RPBE": -19.6, "r2SCAN+rVV10": -16.0}, "change_in_the_rigid_work_eV_per_guest": {"r2SCAN": -2.82, "PBEsol": -2.72, "RPBE": -2.67, "r2SCAN+rVV10": -2.86}, "change_in_the_peak_traction_percent": {"r2SCAN": -13.2, "PBEsol": -12.4, "RPBE": -13.9, "r2SCAN+rVV10": -12.8}, "agreement_on_the_traction's_change": "The methods agree on the sign. They span 1.5 percentage points, or 11% of their mean size.", "relaxed_work_of_separation_J_per_m2": {"with_guests": {"r2SCAN": 5.62, "PBEsol": 5.85, "RPBE": 4.79, "r2SCAN+rVV10": 6.28}, "clean": {"r2SCAN": 6.81, "PBEsol": 7.08, "RPBE": 5.96, "r2SCAN+rVV10": 7.48}}, "peak_traction_GPa": {"with_guests": {"r2SCAN": 37.2, "PBEsol": 37.0, "RPBE": 32.0, "r2SCAN+rVV10": 38.9}, "clean": {"r2SCAN": 42.9, "PBEsol": 42.2, "RPBE": 37.1, "r2SCAN+rVV10": 44.6}}, "cut": {"bonds_broken_in_the_cell": "16 Mo–Mo of 2.73 Å, 8 Mo–Mo of 3.15 Å", "outermost_atoms": "4 Mo on both faces", "gap_between_its_atomic_planes_ang": 1.58}, "perfect_crystal_r2SCAN": {"space_group": "Im-3m (229)", "conventional_cell_to_which_the_indices_refer": {"a_ang": 3.151}, "atoms": [{"element": "Mo", "neighbours_ang": "8 Mo at 2.729, 6 Mo at 3.151", "bader_charge_e": 0.0}]}, "guest_in_the_crystal_r2SCAN": {"distance_from_the_cut's_middle_ang": 0.82, "neighbours_ang": "8 Mo at 2.804, 6 Mo at 3.149", "bader_charge_e": -0.08, "expansion_along_the_normal_on_the_coarser_mesh_ang": 0.07, "that_on_the_finer_mesh_estimated_from_its_remaining_stress_ang": 0.04, "starts_on_the_coarser_mesh": [{"start": "one of the search's", "ended": "as the one given"}], "structure": {"cell_ang": [[6.303, 0.0, 0.0], [0.0, 6.303, 0.0], [0.0, 0.0, 15.825]], "atoms_ang": ["Mo 1.539 -1.539 0.839", "Mo 3.151 -3.151 2.354", "Mo 4.727 -4.727 3.972", "Mo 6.303 -6.303 5.537", "Mo 7.878 -7.878 7.121", "Mo 9.454 -9.454 8.711", "Mo 11.029 -11.029 10.270", "Mo 12.606 -12.606 11.840", "Mo 14.144 -14.144 13.403", "Mo 1.539 1.539 0.839", "Mo 3.151 0.000 2.400", "Mo 4.727 -1.576 3.972", "Mo 6.303 -3.151 5.548", "Mo 7.878 -4.728 7.121", "Mo 9.454 -6.303 8.694", "Mo 11.029 -7.879 10.270", "Mo 12.606 -9.454 11.842", "Mo 14.144 -11.067 13.403", "Mo 15.757 -12.606 15.033", "Mo 4.764 -1.539 0.839", "Mo 6.303 -3.151 2.400", "Mo 7.879 -4.727 3.972", "Mo 9.454 -6.303 5.548", "Mo 11.031 -7.878 7.121", "Mo 12.606 -9.454 8.694", "Mo 14.182 -11.029 10.270", "Mo 15.757 -12.606 11.842", "Mo 17.370 -14.144 13.403", "Mo 18.908 -15.757 15.033", "Mo 4.764 1.539 0.839", "Mo 6.303 0.000 2.402", "Mo 7.879 -1.576 3.972", "Mo 9.454 -3.151 5.531", "Mo 11.031 -4.728 7.121", "Mo 12.606 -6.303 8.706", "Mo 14.182 -7.879 10.270", "Mo 15.757 -9.454 11.888", "Mo 17.370 -11.067 13.403", "Mo 18.908 -12.606 15.033", "In 15.757 -15.757 15.033"]}}, "guest_on_a_face_r2SCAN": {"face": "upper", "height_over_the_host's_outermost_atom_ang": 0.55, "neighbours_ang": "4 Mo at 2.959, 4 Mo at 3.200, 1 Mo at 3.502", "bader_charge_e": -0.12, "work_function_eV": {"upper_face": 3.99, "lower_face": 3.97}, "starts_on_the_coarser_mesh": [{"start": "one of the search's", "ended": "as the one given"}], "structure": {"cell_ang": [[6.303, 0.0, 0.0], [0.0, 6.303, 0.0], [0.0, 0.0, 26.7]], "atoms_ang": ["Mo 1.743 -1.403 6.362", "Mo 3.139 -3.164 7.794", "Mo 4.728 -4.726 9.406", "Mo 6.299 -6.307 10.964", "Mo 7.879 -7.879 12.553", "Mo 9.454 -9.454 14.128", "Mo 11.027 -11.028 15.728", "Mo 12.606 -12.606 17.236", "Mo 14.163 -14.159 18.898", "Mo 1.403 1.403 6.361", "Mo 3.159 0.007 7.796", "Mo 4.724 -1.579 9.408", "Mo 6.302 -3.153 10.961", "Mo 7.879 -4.727 12.553", "Mo 9.454 -6.303 14.128", "Mo 11.028 -7.880 15.727", "Mo 12.608 -9.453 17.252", "Mo 14.163 -11.049 18.900", "Mo 15.760 -12.602 20.259", "Mo 4.555 -1.748 6.366", "Mo 6.310 -3.145 7.796", "Mo 7.875 -4.731 9.406", "Mo 9.453 -6.304 10.961", "Mo 11.030 -7.879 12.553", "Mo 12.606 -9.454 14.128", "Mo 14.186 -11.026 15.729", "Mo 15.759 -12.604 17.252", "Mo 17.353 -14.161 18.898", "Mo 18.912 -15.754 20.259", "Mo 4.900 1.742 6.362", "Mo 6.293 -0.010 7.796", "Mo 7.880 -1.575 9.406", "Mo 9.451 -3.155 10.958", "Mo 11.030 -4.727 12.553", "Mo 12.606 -6.303 14.128", "Mo 14.183 -7.881 15.728", "Mo 15.758 -9.453 17.311", "Mo 17.355 -11.048 18.898", "Mo 18.909 -12.606 20.221", "In 15.759 -15.755 20.813"]}}, "clean_slab_r2SCAN": {"work_function_eV": 3.97, "largest_move_from_the_crystal's_sites_ang": 0.27, "gain_over_the_plane's_own_cell_by_reconstructing_J_per_m2": 0.15}, "rigid_opening_with_guests_r2SCAN": {"columns": ["opening_ang", "energy_J_per_m2", "traction_GPa", "largest_moment_muB"], "rows": ["0 | 0.0 | 0.37 | –", "0.25 | 0.394 | 26.8 | –", "0.45 | 1.029 | 35.2 | –", "0.65 | 1.76 | 37.2 | –", "0.9 | 2.665 | 34.4 | –", "1.4 | 4.127 | 24.1 | –", "2.2 | 5.454 | 10.8 | 0.78", "apart | 6.437 | – | 0.94"]}, "rigid_opening_clean_r2SCAN": {"columns": ["opening_ang", "energy_J_per_m2", "traction_GPa", "largest_moment_muB"], "rows": ["0 | 0.0 | -0.46 | –", "0.25 | 0.418 | 31.0 | –", "0.45 | 1.153 | 40.9 | –", "0.65 | 2.0 | 42.9 | –", "0.9 | 3.052 | 40.6 | –", "1.4 | 4.792 | 29.3 | –", "2.2 | 6.391 | 12.4 | 0.62", "apart | 7.573 | – | 0.74"]}, "notes_on_the_results": {"doubts": ["From either of two starts, a single point for PBEsol's value kept under half the moments of the state that it repeats, so it may be another magnetic state's.", "From either of two starts, a single point for RPBE's value kept under half the moments of the state that it repeats, so it may be another magnetic state's.", "r²SCAN gave the host's atoms at the faces moments of up to 0.94 μB, though the crystal isn't a magnet. It tends to overstate metals' magnetism."]}, "run_times": ["r²SCAN relaxation of the crystal, in VASP (1 atoms): 178 s on 16 vCPUs (AMD EPYC).", "a search of cuts and their faces on the learned potential PET-MAD (10 atoms): 68 s on 16 vCPUs (Intel Xeon).", "r²SCAN relaxation of a slab, in VASP (10 atoms): 504 s on 16 vCPUs (AMD EPYC).", "r²SCAN trial of moments, in VASP (10 atoms): 2,384 s on 16 vCPUs (AMD EPYC).", "r²SCAN relaxation of a slab, from a shake, in VASP (10 atoms): 1,091 s on 16 vCPUs (AMD EPYC).", "a search of faces in a wider cell on the learned potential PET-MAD (40 atoms): 252 s on 16 vCPUs (Intel Xeon).", "r²SCAN relaxation of a slab, in VASP, 3 runs (40 atoms): 1,081 to 4,919 s each on 32 vCPUs (AMD EPYC).", "r²SCAN trial of moments, in VASP (40 atoms): 6,161 s on 32 vCPUs (AMD EPYC).", "r²SCAN relaxation of a slab, from a shake, in VASP (40 atoms): 6,433 s on 32 vCPUs (AMD EPYC).", "a search of a guest's sites on the learned potential PET-MAD (40 atoms): 63 s on 16 vCPUs (Intel Xeon).", "r²SCAN single point of the closed cell, in VASP, 3 runs (40 atoms): 1,000 to 1,833 s each on 32 vCPUs (AMD EPYC).", "r²SCAN single point of a slab, in VASP, 4 runs (40 atoms): 3,562 to 11,552 s each on 32 vCPUs (AMD EPYC, Intel Xeon).", "r²SCAN single point of a partly opened cut, in VASP, 12 runs (40 atoms): 1,356 to 10,680 s each on 32 vCPUs (AMD EPYC, Intel Xeon).", "PBEsol relaxation of the crystal, in VASP (1 atoms): 78 s on 16 vCPUs (AMD EPYC).", "PBEsol single point of the closed cell, in VASP, 2 runs (40 atoms): 855 to 1,294 s each on 32 vCPUs (AMD EPYC, Intel Xeon).", "PBEsol single point of a slab, in VASP, 6 runs (40 atoms): 1,994 to 10,961 s each on 32 vCPUs (AMD EPYC, Intel Xeon).", "PBEsol single point of a partly opened cut, in VASP, 2 runs (40 atoms): 907 to 1,214 s each on 32 vCPUs (AMD EPYC, Intel Xeon).", "RPBE relaxation of the crystal, in VASP (1 atoms): 36 s on 16 vCPUs (AMD EPYC).", "RPBE single point of the closed cell, in VASP, 2 runs (40 atoms): 942 to 1,738 s each on 32 vCPUs (AMD EPYC, Intel Xeon).", "RPBE single point of a slab, in VASP, 6 runs (40 atoms): 1,734 to 12,674 s each on 32 vCPUs (AMD EPYC, Intel Xeon).", "RPBE single point of a partly opened cut, in VASP, 2 runs (40 atoms): 847 to 1,597 s each on 32 vCPUs (AMD EPYC).", "r²SCAN+rVV10 single point of the closed cell, in VASP, 2 runs (40 atoms): 1,224 to 2,110 s each on 32 vCPUs (AMD EPYC).", "r²SCAN+rVV10 single point of a slab, in VASP, 4 runs (40 atoms): 1,966 to 8,287 s each on 32 vCPUs (AMD EPYC, Intel Xeon).", "r²SCAN+rVV10 single point of a partly opened cut, in VASP, 2 runs (40 atoms): 1,623 to 2,199 s each on 32 vCPUs (AMD EPYC).", "r²SCAN relaxation of the crystal with its guest, in VASP (40 atoms): 3,604 s on 32 vCPUs (AMD EPYC)."]}